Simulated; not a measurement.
{"reaction": "GaF3 + SiH2 → Ga(SiH2F)F2", "what": "Insertion in the gas: SiH2 inserts into the Ga–F bond.", "about": "One reaction of two uncharged molecules in the gas. The first is a precursor for atomic layer or chemical vapour deposition, a fragment of one or the product of its earlier exchanges, and the other a co-reactant, etchant, by-product or radical that it may meet. Such reactions run where doses overlap, and are only analogues of those on a surface. The reaction was listed by rule, so the same pair may react faster in another way, and its molecules may never have been made. Each is taken as a monomer, though some, such as BH3 and many of Al's, dimerise. Formulas show which atoms are joined, and no multiple bonds.", "method": {"program": "PySCF 2.15.1, in Gaussian basis sets with density fitting. Elements beyond Kr have scalar-relativistic core potentials, and lighter ones no relativity.", "search": "The learned potential OrbMol-v2 searched each molecule's shapes, conformers and spins. It sought the path from random guesses with the bonds half made, and by drawing the free molecules together, and followed each saddle down on both sides. Isomers of one complex are taken to interconvert freely.", "structures": "The lowest few forms of each molecule and the lowest path's saddles were relaxed in ωB97X-D3(BJ), in def2-TZVP with def2-SVP on C and H. So were that path's intermediates, and the reactants' complex and the deepest one where the potential binds them by over 34 kJ/mol, in one whole spin. That functional also gave the harmonic vibrations (by finite differences), the dipoles, the Mayer bond orders and the Hirshfeld charges, whose free atoms are spherical, spin-restricted Hartree–Fock ones.", "energies": "Single points on those structures in def2-TZVPD, with no counterpoise correction. ωB97M-V is the main method, and each molecule has the spin that is lowest in it. Open shells are unrestricted, and so is a singlet saddle, pair's complex or molecule with a partly filled d shell, where ωB97X-D3(BJ) finds that lower. Those states were tested for stability only in that functional, from which the others start. The d⁰ molecules of Cr, Ru and Os were tested too, unless a doubt says otherwise, but are taken as open shells only where all four functionals prefer that by 8 kJ/mol or more, since exact exchange favours it. Other singlet molecules are restricted and untested. r²SCAN has no exact exchange, and usually puts barriers too low. Spin–orbit coupling is left out, but for the levels of free O, OH and halogen atoms, which are from separate first-order PBE0 runs in our DFT code.", "CCSD(T)": "On restricted Hartree–Fock orbitals with a frozen core, in def2-TZVPP, plus MP2's change on going to def2-QZVPP. It isn't extrapolated to a complete basis. Transition metals' outer s and p shells, and the d shells of Ga to Br and In to I, are correlated in these valence bases with no counterpoise correction, which overbinds their saddles and complexes (by up to 26 kJ/mol, or 39%, in a few tests in MP2).", "thermal_terms": "Ideal gases at 1 bar, of rigid rotors with unscaled harmonic vibrations, each in one conformer. The entropy of modes under about 100 cm⁻¹ is damped by Grimme's formula. All the methods share these terms.", "rates": "Transition-state theory from the free reactants over each saddle, with Eckart's tunnelling. That is in series with their meeting, as hard spheres 5 Å across, and with the products' parting, by detailed balance with such a meeting (or for a single product, with its falling apart at kT/h). They're forward rates, in the limit of high pressure, with any complex in a steady state. An error of 10 kJ/mol changes one eightfold at 300 °C. The shared entropies' error can be tenfold too, and isn't in the spread."}, "known_errors": ["Against measurements on small molecules, ωB97M-V missed three of our five marks. Its reaction enthalpies are off by 7 kJ/mol on average (8%) in 27 cases with no transition metal, which passed, and by 20 (24%) in 14 with one, which missed. Its 16 rates of abstraction are off threefold on average, which passed. Its 12 other rates are off twentyfold, and their changes between like cases by 106%, which missed. The worst are its only two of transition metals: Ti(NMe2)4 with NH3 is ten million times too slow, for no known reason, and Fe(CO)4 with H2, which changes spin, 20,000 times too fast. Its 20 activation energies are off by 7 kJ/mol (42%), which missed. In that order CCSD(T), which lacks that Ti case, is off by 6%, 16%, elevenfold, eightfold and 21%. Four more cases have no calculated rate. Nearly all the rates are of silanes and germanes, and none is of Mo, W, Ru, Rh or Ir, nor of an exchange between centres, a silylation, an addition to an oxo or a transfer of O.", "In 47 random cases with a rate, most of them small, a separate search from other random starts gave one over ten times higher in 1 (2%), by 300,000 times, and over ten times lower in 2.", "DFT refines only the potential's lowest saddle for a stage, unless that fails. "], "molecules": {"GaF3": {"spin": "singlet", "reacting_bonds": ["Ga–F 1.73 Å, order 1.06"], "charges_e": ["Ga +0.83"], "dipole_D": 0.02, "symmetry_number": 6}, "SiH2": {"spin": "singlet", "dipole_D": 0.27, "symmetry_number": 2}, "Ga(SiH2F)F2": {"spin": "singlet", "reacting_bonds": ["Ga–Si 2.39 Å, order 0.94", "Si–F 1.60 Å, order 1.09"], "charges_e": ["Ga +0.57", "Si +0.35"], "dipole_D": 3.12, "symmetry_number": 1}}, "the_parted_bond_in_the_product": "Ga–F 3.27 Å, order 0.00", "reaction_enthalpy_at_298_K_kJ_mol": {"ωB97M-V": -304.3, "PW6B95-D3(BJ)": -315.0, "PBE0-D3(BJ)": -322.4, "r²SCAN-D4": -329.6, "CCSD(T)": -302.4, "range": "27.2 kJ/mol, 9% of their mean size", "signs": "agree"}, "of_which_zero_point_kJ_mol": 17.4, "reaction_entropy_at_298_K_J_mol_K": -131.7, "ωB97M-V_reaction_free_energy_at_1_bar_kJ_mol": {"100 °C": -254.5, "200 °C": -240.5, "300 °C": -226.4, "400 °C": -212.4}, "paths": [{"whole_spin": "singlet", "tries": 64, "path": "The lowest found. A lower one may exist.", "stages": [{"no_barrier": "On the potential the free reactants can fall together into the product with no barrier. ωB97X-D3(BJ) single points at 25 places on that approach, from +0 to -345 kJ/mol over those molecules in their lowest spins, show none over 4 kJ/mol, though one between two of them wouldn't show, and that functional and basis tend to bind more than ωB97M-V does."}]}], "rates": {"no_saddle": "The methods enter only by the reaction's free energy, so their agreement says nothing of the rate's error.", "°C": [100, 200, 300, 400], "log10_rate_constant_cm3_per_molecule_and_s": {"hard spheres": [-9.3, -9.3, -9.3, -9.2]}, "ωB97M-V_log10_chance_per_collision": [0.0, 0.0, 0.0, 0.0], "ωB97M-V_limited_at_300_°C_by": "the reactants' meeting, so this is only a ceiling, and the need to line up can make the real rate far lower"}, "doubts": ["A single product has to lose its energy in collisions, so at a reactor's low pressure the rate can be far lower, or the product may fall apart in another way."], "run_times": ["search over shapes, conformers and spins, with the learned potential OrbMol-v2, 3 runs (3 to 7 atoms): 13 to 18 s each on 4 vCPUs (Intel Xeon).", "ωB97X-D3(BJ) relaxations and vibrations, and single points in four functionals, in PySCF, 2 runs (3 to 4 atoms): 13 to 86 s each on 4 vCPUs (AMD EPYC, Intel Xeon).", "ωB97X-D3(BJ) relaxations and vibrations, and single points in four functionals, in PySCF (7 atoms): 302 s on 8 vCPUs (Intel Xeon).", "search for a reaction's path, with the learned potential OrbMol-v2 (7 atoms): 98 s on 16 vCPUs (AMD EPYC).", "ωB97X-D3(BJ) single points along a path, in PySCF (7 atoms): 93 s on 8 vCPUs (AMD EPYC).", "ωB97X-D3(BJ) relaxation of a complex, in PySCF (7 atoms): 147 s on 8 vCPUs (Intel Xeon).", "CCSD(T) in a triple-zeta basis, and MP2 in that and a quadruple-zeta one, in PySCF, 2 runs (3 to 4 atoms): 7 to 91 s each on 4 vCPUs (AMD EPYC, Intel Xeon).", "CCSD(T) in a triple-zeta basis, and MP2 in that and a quadruple-zeta one, in PySCF (7 atoms): 259 s on 8 vCPUs (Intel Xeon)."]}